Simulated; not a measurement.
{"formula": "Sc3Pt4Sn4", "space_group": "Immm", "property": "Bader charges", "method": {"name": "r²SCAN, with Bader's analysis of the density", "program": "our DFT code", "known_error": "In our tests on over 100 crystals, our DFT code's and VASP's mean charges of an element differed by 0.01 e in the median, and by about 0.3 e at most, in perchlorates, where our DFT code's match a calculation with all the electrons."}, "notes": ["Sites are numbered by element in the order of the structure's list, and are given only where an element's atoms differ by 0.05 e or more.", "A Bader charge is not an oxidation state: in a salt it's usually smaller, and in an alloy it also counts how the atoms share the space.", "Our own script averages the atoms' charges, and gives any maximum of the density on a bond between two like atoms of a non-metal or metalloid to those atoms.", "Electrons between the atoms, as in an electride, count as an atom's unless the density has a maximum there.", "The values leave out spin–orbit coupling."], "structure": {"cell": {"a": 4.243, "b": 7.34, "c": 14.224}, "sites": [["Sc", "2a", 0, 0, 0], ["Sc", "4j", 0.5, 0, 0.3702], ["Pt", "8l", 0, 0.2924, 0.3231], ["Sn", "4h", 0, 0.1953, 0.5], ["Sn", "4i", 0, 0, 0.2129]], "relaxed_in": "r²SCAN", "starting_structure": "a guess, made by putting other elements into a known structure and scaling its cell"}, "values": {"mean_charges_e": {"Sc": 1.59, "Pt": -1.2, "Sn": 0.0}, "charges_of_unlike_sites_e": {"Sc1": 1.52, "Sc2": 1.63, "Sn1": -0.58, "Sn2": 0.59}, "mean_basin_volumes_Å3": {"Sc": 12.4, "Pt": 23.6, "Sn": 22.5}}, "ground_state": {"method": "r²SCAN", "program": "our DFT code", "energy_above_hull_meV_per_atom": 223, "magnetic_order": "none"}, "run_times": {"this_property": ["Our DFT code, r²SCAN single point with Bader charges (11 atoms, 432 k-points): 40 s on 4 vCPUs (AMD EPYC)."]}}